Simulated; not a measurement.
{"material": "I4/mcm CuAl₂(101) on P6₃mc ZnS(10-10) [4H polytype]", "family": "metals on semiconductors and insulators", "design": {"substrate": "ZnS P6_3mc", "film": "CuAl2", "fit": 1}, "method": "One abrupt interface between two stoichiometric slabs in vacuum, at 0 K, with the film strained to the substrate. Indices are on the axes of each space group's standard setting. Each crystal was relaxed beforehand in r²SCAN+rVV10 in VASP. The learned potential PET-MAD ranked its faces and endings, and with D3 chose the arrangement, and but for magnetic metals and some other magnets set the film's thinning and inner displacements and each slab's far face, which DFT holds as they are. r²SCAN+rVV10 in our DFT code (PAW, 480 eV, dipole correction) relaxed up to 6 Å on each side of the interface, and the same atoms of each slab alone, for up to three pairs of endings. The values are those of the pair with the highest work of separation less the cost of its two cuts, which is the potential's less what the bare slabs gain in DFT. Band edges are those of the unstrained bulk crystals in HSE06, plus any spin–orbit shift from r²SCAN in VASP, lined up by the atoms' potentials in each slab's middle, and followed to the interface along any field there.", "check_against_measurements": {"summary": "The barriers were compared with published measurements on 249 pairs, whatever face was measured and with a pair's two barriers related by its measured gap, and were 0.45 eV off for electrons and 0.53 for holes (root mean square), with the largest misses on wide gaps. Their differences between two substrates under one metal beat predicting none, though for electrons only narrowly without the gaps of over 5 eV, but those between two metals on one substrate didn't: they were 0.44 eV off against 0.38, though 70% of those measured at 0.2 eV or more had the right sign. The works were compared with those of 62 pairs, mostly from liquid drops on ceramics or glass and then raised by 28% (the median by which the solid metals' calculated surface energies exceed their liquids' measured surface tensions), and were 0.76 J/m² too high on average, most of all on nitrides, SiC and diamond, and their differences were worse than predicting none (1.04 against 0.54 J/m²). The dipole is unchecked. Where two metals' barriers were calculated to differ by 0.65 eV or more, the measured difference was typically a third of that, so a ranking of metals is the calculation's, and may not hold in real contacts. The 25 electron barriers that were calculated at 0.6 eV or less, with 1.5 eV or more for holes, were 0.5 eV too low on average. About a fifth of the library was added after this comparison: most of its magnets, ordered alloys and semimetals, every crystal of over 24 atoms, and those with Pr, Nd or a noble gas. Eleven electron barriers with those metals, seven of them Cr's, were then 0.77 eV off, or 0.43 without Cr on BN, which was 2.2 eV too low. Three more were stopped unfinished.", "properties": {"electron barrier": {"bar": "missed, with an error in a change of substrate of 0.63 eV, against a bar of 0.40 and 1.31 for predicting no change", "least_change_taken_as_resolved": "0.65 eV"}, "hole barrier": {"bar": "missed, with an error in a change of substrate of 0.80 eV, against a bar of 0.40 and 1.71 for predicting no change", "least_change_taken_as_resolved": "0.8 eV"}}, "failed": {"a barrier's change between two metals on one substrate": "an error of 0.44 eV, against a bar of 0.40 and 0.38 for predicting no change", "work of separation": "an error in a change of 1.04 J/m², against a bar of 0.45 and 0.54 for predicting no change"}}, "known_limit": "Against measurements of liquid metals on crystals with a gap, this method's works of separation did worse than predicting no change. They are those of ideal, clean faces, and can be many times the measured ones, above all on diamond, SiC and nitrides.", "warnings": ["Nothing tests how far the two crystals would react in time, or whether this interface could be grown. Other faces, endings or oxygen contents can give very different values."], "substrate": {"formula": "ZnS", "space_group": "P6_3mc", "lattice_lengths_A": [3.796, 3.796, 12.425], "face": "(10-10)", "cells_in_the_ending": 1, "outer_planes_before_relaxing": "ZnS, Zn₂S₂ at 1.1 Å, ZnS at 2.2 Å", "on_the_relaxed_bare_face": "each element's outermost atom lies at a depth of 0.0 Å for S and 0.7 Å for Zn", "hse06_gap_eV": 3.44, "r2scan_rvv10_gap_without_spin_orbit_coupling_eV": 2.73, "spin_orbit_coupling_included": true, "bare_ionisation_energy_eV": 6.83, "bare_electron_affinity_eV": 3.39}, "film": {"formula": "CuAl2", "space_group": "I4/mcm", "lattice_lengths_A": [5.99, 5.99, 4.791], "face": "(101)", "cells_in_the_ending": 1, "outer_planes_before_relaxing": "Al, Cu at 0.3 Å, Al at 0.7 Å, Al at 1.9 Å", "on_the_relaxed_bare_face": "each element's outermost atom lies at a depth of 0.0 Å for Al and 0.3 Å for Cu", "note": "The lattice lengths are the unstrained crystal's, and the bare levels the strained film's.", "bare_work_function_eV": 4.64}, "fit": "4 cells of CuAl₂(101) on 2 of ZnS(10-10), with [10-1] along [1-210], in 94.3 Å² and 180 atoms; the film is strained by +3.7% and −1.0% in the plane and −0.9% along its normal", "values": {"electron_barrier_eV": 1.49, "hole_barrier_eV": 1.95, "work_of_separation_J_per_m2": 1.04, "shortest_distance_across_A": 2.32, "interface_dipole_eV": -0.24}, "standard_errors": {}, "definitions": {"electron_barrier_eV": "The substrate's conduction edge less the Fermi level.", "hole_barrier_eV": "The Fermi level less the substrate's valence edge.", "work_of_separation_J_per_m2": "The energy to part the interface into two relaxed slabs, with the film still strained.", "shortest_distance_across_A": "The shortest distance between an atom of the substrate and one of the film.", "interface_dipole_eV": "How far joining raises the film's levels against the substrate's, from where a common vacuum level puts them."}, "search": ["the learned potential PET-MAD, with D3's dispersion, relaxed 32 placings, and has a work of separation of 1.10 J/m² for this one", "ZnS ends, before relaxing and in one cell of its face, in ZnS, Zn₂S₂ at 1.1 Å, ZnS at 2.2 Å", "CuAl₂ ends, before relaxing and in one cell of its face, in Al, Cu at 0.3 Å, Al at 0.7 Å, Al at 1.9 Å", "this ZnS is the 4H polytype, with four planes of anions to a repeat"], "other_endings": [], "bonding": "shortest distance across 2.32 Å (Al–S, the film's atom first); contacts within 1.17 times their covalent radii and 0.7 Å of both atoms' shortest: Al–S 3.2 per nm² at 2.32–2.38 Å, Cu–S 2.1 per nm² at 2.41–2.44 Å, Cu–Zn 3.2 per nm² at 2.50–2.85 Å, Al–Zn 3.2 per nm² at 2.53–2.60 Å", "structure": {"cell_A": [[7.592, 0.0, 0.0], [0.0, 12.425, 0.0], [0.0, 0.0, 46.08]], "symbols": "Zn S Zn Zn S S Zn S Zn S Zn Zn S S Zn S Zn S Zn Zn S S Zn S Zn S Zn Zn S S Zn S Zn S Zn Zn S S Zn S Zn S Zn Zn S S Zn S Zn S Zn Zn S S Zn S Zn S Zn Zn S S Zn S Zn S Zn Zn S S Zn S Zn S Zn Zn S S Zn S Zn S Zn Zn S S Zn S Zn S Zn Zn S S Zn S Al Cu Al Al Cu Al Al Cu Al Al Cu Al Al Cu Al Al Cu Al Al Cu Al Al Cu Al Al Cu Al Al Cu Al Al Cu Al Al Cu Al Al Cu Al Al Cu Al Al Cu Al Al Cu Al Al Cu Al Al Cu Al Al Cu Al Al Cu Al Al Cu Al Al Cu Al Al Cu Al Al Cu Al Al Cu Al Al Cu Al Al Cu Al Al Cu Al", "substrate_atoms": 96, "positions_from_the_learned_potential_A": [[7.59, 2.66, 7.81], [7.59, 0.62, 7.13], [1.89, 12.23, 8.19], [1.89, 6.01, 8.93], [1.9, 9.95, 8.26], [1.9, 3.84, 8.35], [3.79, 9.54, 9.4], [3.79, 7.03, 9.51], [1.9, 2.98, 10.64], [1.9, 0.69, 10.5], [7.59, 12.41, 11.66], [0.0, 6.2, 11.72], [7.59, 10.08, 11.68], [7.59, 3.87, 11.65], [1.9, 9.32, 12.76], [1.9, 6.99, 12.76], [0.0, 3.11, 13.86], [0.0, 0.78, 13.86], [1.9, 12.42, 14.95], [1.9, 6.21, 14.95], [1.9, 10.1, 14.95], [1.9, 3.89, 14.95], [3.8, 9.32, 16.05], [3.8, 6.99, 16.05], [1.9, 3.11, 17.14], [1.9, 0.78, 17.14], [0.0, 12.42, 18.24], [0.0, 6.21, 18.24], [0.0, 10.1, 18.24], [0.0, 3.89, 18.24], [1.9, 9.32, 19.34], [1.9, 6.99, 19.34], [0.0, 3.11, 20.43], [0.0, 0.78, 20.43], [1.89, 0.06, 21.56], [1.93, 6.15, 21.47], [1.89, 10.14, 21.46], [1.9, 3.85, 21.63], [3.79, 9.31, 22.45], [3.81, 6.98, 22.55], [1.95, 3.11, 23.88], [1.81, 0.82, 23.76], [7.59, 0.08, 25.13], [7.57, 6.17, 24.64], [0.07, 10.13, 24.7], [7.55, 3.89, 24.97], [2.02, 9.55, 25.86], [1.92, 7.12, 25.7], [3.8, 2.66, 7.81], [3.79, 0.62, 7.13], [5.69, 12.23, 8.19], [5.69, 6.01, 8.93], [5.69, 9.95, 8.26], [5.69, 3.84, 8.35], [7.59, 9.54, 9.4], [7.59, 7.03, 9.51], [5.69, 2.98, 10.64], [5.69, 0.69, 10.5], [3.79, 12.41, 11.66], [3.8, 6.2, 11.72], [3.8, 10.08, 11.68], [3.8, 3.87, 11.65], [5.69, 9.32, 12.76], [5.69, 6.99, 12.76], [3.8, 3.11, 13.86], [3.8, 0.78, 13.86], [5.69, 12.42, 14.95], [5.69, 6.21, 14.95], [5.69, 10.1, 14.95], [5.69, 3.89, 14.95], [7.59, 9.32, 16.05], [7.59, 6.99, 16.05], [5.69, 3.11, 17.14], [5.69, 0.78, 17.14], [3.8, 12.42, 18.24], [3.8, 6.21, 18.24], [3.8, 10.1, 18.24], [3.8, 3.89, 18.24], [5.69, 9.32, 19.34], [5.69, 6.99, 19.34], [3.8, 3.11, 20.43], [3.8, 0.78, 20.43], [5.7, 0.05, 21.59], [5.7, 6.17, 21.49], [5.72, 10.13, 21.5], [5.69, 3.86, 21.59], [0.03, 9.33, 22.54], [0.04, 6.99, 22.51], [5.65, 3.09, 23.8], [5.7, 0.79, 23.84], [3.74, 0.15, 24.95], [3.84, 6.13, 24.7], [3.77, 10.25, 24.54], [3.84, 3.87, 25.07], [5.63, 9.47, 25.61], [5.73, 7.14, 25.61], [0.18, 1.81, 38.95], [6.05, 3.5, 38.74], [0.79, 4.55, 38.35], [2.19, 2.46, 37.22], [4.45, 3.52, 36.86], [6.74, 2.48, 36.47], [0.57, 4.53, 35.37], [2.9, 3.5, 35.0], [5.23, 4.53, 34.67], [6.61, 2.49, 33.53], [1.37, 3.49, 33.17], [7.5, 5.59, 32.82], [5.12, 4.51, 31.64], [7.41, 3.49, 31.29], [2.21, 4.44, 31.0], [7.3, 5.58, 29.79], [5.86, 3.48, 29.34], [0.6, 2.32, 29.13], [2.12, 4.38, 28.21], [4.31, 3.38, 27.37], [7.15, 4.11, 27.3], [0.18, 8.02, 38.95], [6.05, 9.71, 38.74], [0.79, 10.76, 38.35], [2.19, 8.67, 37.22], [4.45, 9.73, 36.86], [6.74, 8.69, 36.47], [0.57, 10.74, 35.37], [2.9, 9.72, 35.0], [5.23, 10.74, 34.67], [6.61, 8.7, 33.53], [1.37, 9.7, 33.17], [7.5, 11.8, 32.82], [5.11, 10.73, 31.71], [7.43, 9.7, 31.34], [2.13, 10.79, 31.03], [7.36, 11.81, 29.89], [5.91, 9.67, 29.5], [0.51, 8.47, 29.15], [1.96, 10.63, 28.23], [4.27, 9.71, 27.7], [6.39, 11.1, 27.44], [3.97, 4.91, 38.95], [2.25, 6.61, 38.74], [4.58, 7.66, 38.35], [5.99, 5.57, 37.22], [0.65, 6.62, 36.86], [2.95, 5.59, 36.47], [4.36, 7.64, 35.37], [6.7, 6.61, 35.0], [1.43, 7.63, 34.67], [2.82, 5.6, 33.53], [5.16, 6.6, 33.17], [3.71, 8.69, 32.82], [1.32, 7.61, 31.74], [3.67, 6.59, 31.34], [5.98, 7.6, 31.0], [3.59, 8.79, 30.03], [2.08, 6.53, 29.61], [4.43, 5.54, 29.07], [5.81, 7.52, 27.94], [0.63, 6.39, 27.65], [3.0, 7.61, 27.7], [3.97, 11.13, 38.95], [2.25, 0.4, 38.74], [4.58, 1.45, 38.35], [5.99, 11.78, 37.22], [0.65, 0.41, 36.86], [2.95, 11.8, 36.47], [4.36, 1.43, 35.37], [6.7, 0.4, 35.0], [1.43, 1.42, 34.67], [2.82, 11.81, 33.53], [5.16, 0.38, 33.17], [3.71, 2.48, 32.82], [1.3, 1.41, 31.69], [3.62, 0.42, 31.34], [5.92, 1.46, 30.95], [3.56, 2.43, 29.65], [2.07, 0.37, 29.47], [4.39, 11.76, 29.22], [5.84, 1.36, 27.92], [0.53, 0.34, 27.57], [3.12, 0.95, 27.27]], "relaxed_positions_A": [[7.59, 2.66, 7.81], [7.59, 0.62, 7.13], [1.89, 12.23, 8.19], [1.89, 6.01, 8.93], [1.9, 9.95, 8.26], [1.9, 3.84, 8.35], [3.79, 9.54, 9.4], [3.79, 7.03, 9.51], [1.9, 2.98, 10.64], [1.9, 0.69, 10.5], [7.59, 12.41, 11.66], [0.0, 6.2, 11.72], [7.59, 10.08, 11.68], [7.59, 3.87, 11.65], [1.9, 9.32, 12.76], [1.9, 6.99, 12.76], [0.0, 3.11, 13.86], [0.0, 0.78, 13.86], [1.9, 12.42, 14.95], [1.9, 6.21, 14.95], [1.9, 10.1, 14.95], [1.9, 3.89, 14.95], [3.8, 9.32, 16.05], [3.8, 6.99, 16.05], [1.9, 3.11, 17.14], [1.9, 0.78, 17.14], [0.0, 12.42, 18.24], [0.0, 6.21, 18.24], [0.0, 10.1, 18.24], [0.0, 3.89, 18.24], [1.9, 9.32, 19.34], [1.9, 6.99, 19.34], [0.0, 3.11, 20.43], [0.0, 0.78, 20.43], [1.89, 0.06, 21.57], [1.93, 6.15, 21.48], [1.9, 10.15, 21.46], [1.91, 3.85, 21.62], [3.8, 9.32, 22.45], [3.81, 6.99, 22.54], [1.98, 3.12, 23.89], [1.83, 0.84, 23.76], [7.62, 0.09, 25.15], [7.58, 6.19, 24.63], [0.12, 10.14, 24.71], [7.56, 3.91, 24.98], [2.08, 9.53, 25.87], [1.93, 7.11, 25.72], [3.8, 2.66, 7.81], [3.79, 0.62, 7.13], [5.69, 12.23, 8.19], [5.69, 6.01, 8.93], [5.69, 9.95, 8.26], [5.69, 3.84, 8.35], [7.59, 9.54, 9.4], [7.59, 7.03, 9.51], [5.69, 2.98, 10.64], [5.69, 0.69, 10.5], [3.79, 12.41, 11.66], [3.8, 6.2, 11.72], [3.8, 10.08, 11.68], [3.8, 3.87, 11.65], [5.69, 9.32, 12.76], [5.69, 6.99, 12.76], [3.8, 3.11, 13.86], [3.8, 0.78, 13.86], [5.69, 12.42, 14.95], [5.69, 6.21, 14.95], [5.69, 10.1, 14.95], [5.69, 3.89, 14.95], [7.59, 9.32, 16.05], [7.59, 6.99, 16.05], [5.69, 3.11, 17.14], [5.69, 0.78, 17.14], [3.8, 12.42, 18.24], [3.8, 6.21, 18.24], [3.8, 10.1, 18.24], [3.8, 3.89, 18.24], [5.69, 9.32, 19.34], [5.69, 6.99, 19.34], [3.8, 3.11, 20.43], [3.8, 0.78, 20.43], [5.7, 0.05, 21.6], [5.71, 6.18, 21.49], [5.73, 10.13, 21.49], [5.7, 3.86, 21.58], [0.04, 9.33, 22.55], [0.04, 7.0, 22.51], [5.66, 3.1, 23.8], [5.73, 0.8, 23.83], [3.75, 0.18, 24.96], [3.86, 6.16, 24.69], [3.8, 10.27, 24.52], [3.87, 3.9, 25.08], [5.66, 9.52, 25.6], [5.75, 7.17, 25.6], [0.05, 1.78, 38.99], [5.92, 3.47, 38.78], [0.66, 4.52, 38.39], [2.06, 2.43, 37.26], [4.32, 3.49, 36.9], [6.61, 2.45, 36.5], [0.44, 4.5, 35.41], [2.77, 3.47, 35.04], [5.1, 4.5, 34.7], [6.48, 2.46, 33.56], [1.23, 3.46, 33.21], [7.37, 5.56, 32.86], [5.02, 4.43, 31.66], [7.35, 3.47, 31.3], [2.14, 4.42, 31.03], [7.3, 5.58, 29.8], [5.86, 3.47, 29.36], [0.6, 2.33, 29.15], [2.12, 4.36, 28.24], [4.32, 3.41, 27.39], [7.14, 4.09, 27.31], [0.05, 7.99, 38.99], [5.92, 9.68, 38.78], [0.66, 10.73, 38.39], [2.06, 8.64, 37.26], [4.32, 9.7, 36.9], [6.61, 8.66, 36.5], [0.44, 10.71, 35.41], [2.77, 9.69, 35.04], [5.1, 10.71, 34.7], [6.48, 8.67, 33.56], [1.23, 9.67, 33.21], [7.37, 11.77, 32.86], [5.02, 10.69, 31.74], [7.35, 9.67, 31.37], [2.06, 10.74, 31.04], [7.32, 11.82, 29.89], [5.86, 9.65, 29.53], [0.54, 8.54, 29.17], [1.96, 10.68, 28.2], [4.25, 9.67, 27.72], [6.38, 11.07, 27.49], [3.84, 4.88, 38.99], [2.12, 6.58, 38.78], [4.45, 7.63, 38.39], [5.85, 5.54, 37.26], [0.52, 6.59, 36.9], [2.81, 5.56, 36.5], [4.23, 7.61, 35.41], [6.57, 6.58, 35.04], [1.3, 7.6, 34.7], [2.69, 5.57, 33.56], [5.03, 6.57, 33.21], [3.57, 8.66, 32.86], [1.2, 7.56, 31.75], [3.6, 6.55, 31.36], [5.9, 7.57, 31.01], [3.54, 8.75, 30.01], [2.06, 6.55, 29.62], [4.43, 5.53, 29.12], [5.86, 7.49, 27.96], [0.64, 6.41, 27.67], [3.11, 7.48, 27.69], [3.84, 11.1, 38.99], [2.12, 0.37, 38.78], [4.45, 1.42, 38.39], [5.85, 11.75, 37.26], [0.52, 0.38, 36.9], [2.81, 11.77, 36.5], [4.23, 1.4, 35.41], [6.57, 0.37, 35.04], [1.3, 1.39, 34.7], [2.69, 11.78, 33.56], [5.03, 0.35, 33.21], [3.57, 2.45, 32.86], [1.2, 1.36, 31.71], [3.55, 0.38, 31.37], [5.86, 1.42, 30.99], [3.56, 2.43, 29.66], [2.05, 0.37, 29.49], [4.38, 11.75, 29.24], [5.84, 1.35, 27.98], [0.52, 0.33, 27.58], [3.11, 0.96, 27.28]], "largest_force_eV_per_A": 0.015}, "run_times": ["structure search with the learned potential PET-MAD and D3 (180 atoms): 437 s on 16 vCPUs (AMD EPYC).", "r²SCAN+rVV10 potentials and edges of a bulk crystal in our DFT code (8 atoms): 7 s on 16 vCPUs (AMD EPYC).", "HSE06 band edges of a bulk crystal in our DFT code (8 atoms): 20 s on 16 vCPUs (Intel Xeon).", "r²SCAN+rVV10 relaxation of a slab in our DFT code, 3 runs (84 to 180 atoms): 59 to 346 s each on 16 vCPUs (Intel Xeon).", "r²SCAN+rVV10 single point of a slab in our DFT code (180 atoms): 219 s on 60 vCPUs (Intel Xeon).", "r²SCAN+rVV10 single point of a slab in our DFT code, 2 runs (84 to 96 atoms): 65 to 135 s each on 16 vCPUs (AMD EPYC, Intel Xeon)."]}